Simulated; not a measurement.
{"subject": "a clean grain boundary", "material": "MoSi2 (C11b)", "boundary": "(212) twin boundary", "method": "Plane-wave PAW DFT in our DFT code, at 0 K, without vibrations or spin–orbit coupling. The cell is a periodic bicrystal of 108 atoms, with two equivalent boundaries about 12 Å apart. r²SCAN relaxed its atoms (to 0.01 eV/Å, from a shaken start in place of the program's test for saddles) and its third vector, with the other two held at r²SCAN's bulk lattice. The boundary's energy is the bicrystal's excess over the perfect crystal, on the same k-points in the plane. The work of separation is the energy to part one boundary into two faces in the same repeat, so it has no plastic work and no larger reconstruction. The faces are as the cut leaves them, and may keep part of the boundary. r²SCAN relaxed the faces on a coarser mesh, and their energy is on the bicrystal's. The values in PBEsol and RPBE are single points on r²SCAN's structures, scaled evenly to each method's own bulk volume. The bicrystal's mesh has 54 k-points, a Gaussian smearing of 0.15 eV is extrapolated to none, and the smooth cutoff's middle is 450 eV in r²SCAN, 450 eV in PBEsol and 450 eV in RPBE. The search for lower electronic states was on for these energies.", "search": "Potentials only proposed the structures. 1,405 trials, many with annealing, varied the grains' slide and the boundary's number of atoms, in repeats of up to 2 coincidence cells, at the crystal's own composition. Most ran on the learned potential NEP89, and the learned potential PET-MAD ranked the best. The first two searches, which were independent, ended on the same energy. r²SCAN relaxed 4 candidates, and this is the lowest that ended soundly, or the simplest within 0.003 J/m² plus 0.7% of it. The cut is the weakest that the potential found among 106 flat and wavy ones, with the two weakest compared in r²SCAN.", "lab_check": "Our energies of conducting compounds' boundaries have no lab check, as we found no usable measurement.", "our_tests": "These are of samples from all our crystals. Of 62 boundaries searched again, about three times as long and from other seeds, 4 fell by 3 to 5% in energy and no other by over 1%. In 30, grains 1.7 times as thick changed the energy by 1.3% on average (at most 6.5%), and the excess volume by 0.03 Å (10% of its mean). Relaxing 13 again, with no symmetry and the program's own tolerances and test for saddles, left 12 within 0.5%, while one grain of the other transformed. On six, VASP's r²SCAN was within 3% of our DFT code's in the work of separation, and in the energy within 4%, or 0.003 J/m² for a twin of 0.02.", "doubts": ["Its work of separation is an upper bound, as a larger repeat or a further search may find a weaker cut."], "geometry": {"relation": "The upper grain is the lower one turned by 180° about the boundary's normal.", "disorientation_deg": 54, "lower_grain's_directions": {"x": "[1-20]", "y": "[42-5]"}, "r²SCAN_lattice_constants_A": [3.202, 3.202, 7.818], "in_series": ["twins by 180° about the boundary's normal"]}, "boundary_energy_J_m2": {"r²SCAN": 2.104, "PBEsol": 2.07, "RPBE": 1.877}, "work_of_separation_J_m2": {"r²SCAN": 3.01, "PBEsol": 3.44, "RPBE": 2.59}, "agreement": "The methods agree on the sign of the boundary's energy, and span 11% of r²SCAN's value. The methods agree on the sign of the work of separation, and span 28% of r²SCAN's value.", "r²SCAN_form": {"about": "A bond joins unlike atoms within 3.28 Å, so any between like atoms go uncounted. An atom is disturbed if its nearest shells, of twelve or more atoms, lie, as a root mean square, over a tenth of the shortest bond from their places in either grain. A hole's radius is the distance from its middle to the nearest nucleus. Counts are for one boundary.", "excess_volume_A3_per_A2": 0.25, "repeat_in_coincidence_cells": 1, "repeat's_area_A2": 59.6, "the_boundary's_plane_is": "no mirror or glide plane", "disturbed_atoms_per_nm2": 41.9, "net_bonds_missing_per_nm2": 11.7, "bonds_cut_in_separation_per_nm2": 23.5, "shortest_distances_A": {"bicrystal": {"Mo–Mo": 2.87, "Mo–Si": 2.42, "Si–Si": 2.37}, "bulk": {"Mo–Mo": 3.2, "Mo–Si": 2.6, "Si–Si": 2.58}}, "roomiest_hole's_radius_A": {"bicrystal": 2.1, "bulk": 1.73}}, "r²SCAN_sites": {"about": "The 12 most disturbed of the boundary's unlike sites, and then the bulk's.", "columns": ["element", "height_over_the_boundary_A", "in_each_repeat", "bonds", "shortest_bond_A", "mean_bond_A", "voronoi_volume_A3", "bader_charge_e"], "rows": [["Si", 0.81, 1, 4, 2.45, 2.64, 14.7, -0.16], ["Si", -0.16, 1, 4, 2.55, 2.63, 15.3, -0.12], ["Mo", -0.58, 1, 8, 2.45, 2.59, 14.3, 0.27], ["Mo", -1.16, 1, 10, 2.52, 2.63, 13.8, 0.16], ["Si", -1.02, 1, 4, 2.48, 2.67, 14.3, -0.13], ["Si", -1.35, 1, 6, 2.52, 2.7, 14.2, -0.12], ["Si", 0.19, 1, 4, 2.42, 2.53, 13.2, 0.01], ["Si", -0.8, 1, 4, 2.42, 2.52, 14.9, -0.03], ["Mo", 1.36, 1, 8, 2.42, 2.47, 12.5, -0.06], ["Mo", 0.3, 1, 9, 2.57, 2.65, 14.6, 0.28], ["Si", -1.66, 1, 5, 2.54, 2.61, 13.5, -0.1], ["Si", 2.28, 1, 4, 2.46, 2.56, 14.0, -0.06], ["Mo", "bulk", null, 10, 2.6, 2.61, 13.3, 0.15], ["Si", "bulk", null, 5, 2.6, 2.61, 13.4, -0.08]]}, "r²SCAN_other_forms": [{"repeat_in_coincidence_cells": 1, "boundary_energy_J_m2": 2.134, "excess_volume_A3_per_A2": 0.23}, {"repeat_in_coincidence_cells": 2, "boundary_energy_J_m2": 2.178, "excess_volume_A3_per_A2": 0.28}], "r²SCAN_structure": {"about": "The relaxed bicrystal, in Cartesian Å. One boundary lies at z = 12.35, and the other at about 0.", "cell": [[7.159, 0.0, 0.0], [1.432, 8.326, 0.0], [0.0, 0.0, 24.701]], "atoms": ["Si 4.35 7.89 0.19", "Si 4.94 1.19 0.27", "Mo 7.08 2.71 0.30", "Si 3.28 5.75 0.81", "Si 7.06 0.31 1.32", "Mo 6.39 7.31 1.36", "Si 2.03 1.83 1.48", "Mo 4.13 3.33 1.54", "Si 6.36 4.78 1.81", "Si 1.26 6.27 2.28", "Mo 3.43 7.71 2.50", "Si 4.17 0.90 2.69", "Si 6.33 2.37 2.79", "Mo 1.30 3.80 3.08", "Si 3.47 5.24 3.31", "Si 5.59 6.72 3.60", "Mo 7.75 8.22 3.84", "Si 1.29 1.35 3.98", "Si 3.45 2.85 4.13", "Mo 5.59 4.28 4.41", "Si 7.75 5.74 4.67", "Si 2.72 7.23 4.91", "Mo 3.44 0.38 5.11", "Si 5.59 1.84 5.33", "Si 0.59 3.32 5.51", "Mo 2.74 4.77 5.79", "Si 4.88 6.23 6.03", "Si 7.03 7.73 6.23", "Mo 0.59 0.87 6.46", "Si 2.73 2.32 6.66", "Si 4.88 3.81 6.88", "Mo 7.02 5.26 7.12", "Si 2.02 6.73 7.35", "Si 4.15 8.22 7.57", "Mo 4.87 1.35 7.80", "Si 7.02 2.80 8.03", "Si 2.02 4.28 8.23", "Mo 4.17 5.76 8.51", "Si 6.32 7.20 8.70", "Si 7.01 0.38 8.89", "Mo 2.00 1.83 9.15", "Si 4.16 3.32 9.40", "Si 6.30 4.74 9.58", "Mo 1.29 6.24 9.71", "Si 3.42 7.70 10.05", "Si 4.12 0.87 10.19", "Mo 6.27 2.33 10.48", "Si 1.23 3.82 10.69", "Si 3.51 5.23 11.00", "Mo 5.71 6.63 11.19", "Si 7.87 8.03 11.33", "Si 1.17 1.41 11.55", "Mo 3.30 2.83 11.77", "Si 6.45 4.40 12.19", "Si 4.24 0.43 12.54", "Si 3.65 7.14 12.62", "Mo 1.51 5.61 12.65", "Si 5.31 2.58 13.16", "Si 1.53 8.01 13.67", "Mo 2.20 1.02 13.71", "Si 6.56 6.50 13.83", "Mo 4.46 4.99 13.89", "Si 2.23 3.55 14.16", "Si 7.33 2.06 14.64", "Mo 5.16 0.61 14.85", "Si 4.42 7.43 15.04", "Si 2.26 5.96 15.14", "Mo 7.29 4.53 15.43", "Si 5.12 3.09 15.66", "Si 3.00 1.61 15.95", "Mo 0.84 0.10 16.19", "Si 7.30 6.97 16.33", "Si 5.14 5.48 16.48", "Mo 3.00 4.05 16.76", "Si 0.85 2.59 17.03", "Si 5.87 1.09 17.26", "Mo 5.15 7.95 17.46", "Si 3.00 6.48 17.68", "Si 8.00 5.00 17.86", "Mo 5.85 3.55 18.14", "Si 3.71 2.10 18.38", "Si 1.56 0.59 18.58", "Mo 8.00 7.45 18.81", "Si 5.86 6.01 19.01", "Si 3.71 4.52 19.23", "Mo 1.57 3.07 19.47", "Si 6.57 1.60 19.70", "Si 4.44 0.10 19.92", "Mo 3.72 6.97 20.15", "Si 1.57 5.52 20.38", "Si 6.57 4.04 20.58", "Mo 4.42 2.57 20.86", "Si 2.27 1.12 21.05", "Si 1.58 7.95 21.25", "Mo 6.59 6.50 21.50", "Si 4.43 5.00 21.75", "Si 2.29 3.58 21.93", "Mo 7.30 2.09 22.06", "Si 5.17 0.63 22.40", "Si 4.47 7.46 22.54", "Mo 2.32 6.00 22.83", "Si 7.36 4.51 23.04", "Si 5.09 3.10 23.35", "Mo 2.88 1.69 23.54", "Si 0.72 0.30 23.68", "Si 7.42 6.92 23.90", "Mo 5.29 5.49 24.12", "Si 2.14 3.92 24.54"]}, "run_times": ["search for the boundary's low forms, on the learned potential NEP89 (in LAMMPS) and the learned potential PET-MAD, 2 runs: 1,156 to 1,177 s each on 16 vCPUs (AMD EPYC).", "r²SCAN relaxation of the bulk, in our DFT code (3 atoms): 138 s on 16 vCPUs (AMD EPYC).", "r²SCAN relaxation of one form of the boundary, with single points of it and of the perfect crystal, in our DFT code, 3 runs (102 to 108 atoms): 306 to 437 s each on 16 vCPUs (AMD EPYC).", "r²SCAN relaxation of one form of the boundary, with single points of it and of the perfect crystal, in our DFT code (216 atoms): 592 s on 32 vCPUs (Intel Xeon).", "r²SCAN single points of the bicrystal and the perfect crystal, in our DFT code, 3 runs (108 to 216 atoms): 289 to 960 s each on 32 vCPUs (AMD EPYC).", "search for the weakest cut, on the learned potential PET-MAD (108 atoms): 147 s on 16 vCPUs (AMD EPYC).", "r²SCAN relaxation and single point of the cleaved cell, in our DFT code, 2 runs (108 atoms): 768 to 827 s each on 32 vCPUs (AMD EPYC, Intel Xeon).", "PBEsol relaxation of the bulk, in our DFT code (3 atoms): 99 s on 16 vCPUs (AMD EPYC).", "PBEsol single points of the bicrystal and the perfect crystal, in our DFT code (108 atoms): 370 s on 16 vCPUs (Intel Xeon).", "PBEsol single point of the cleaved cell, in our DFT code (108 atoms): 270 s on 32 vCPUs (AMD EPYC).", "RPBE relaxation of the bulk, in our DFT code (3 atoms): 151 s on 16 vCPUs (AMD EPYC).", "RPBE single points of the bicrystal and the perfect crystal, in our DFT code (108 atoms): 369 s on 16 vCPUs (AMD EPYC).", "RPBE single point of the cleaved cell, in our DFT code (108 atoms): 232 s on 32 vCPUs (AMD EPYC)."]}